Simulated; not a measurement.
{"series": "Adsorption of the methylchlorosilanes on amorphous Al₂O₃ with 7.2 OH per nm², beyond DFT", "what_changes": "the number of Cl", "about": "These values are gathered from the members' own records, and the series may have further members that aren't given here. A pair of members is compared in the methods that have both. The methods disagree on it if two put it in opposite orders, each by more than any stated margin, and it's otherwise too close to tell if one is within that margin. Signs are counted likewise. A percentage is null where the mean size is within the margin. Agreement between methods doesn't show that they're right.", "quantities": [{"quantity": "adsorption energy, in eV", "methods_and_checks": ["Plane-wave PAW DFT, with one adsorbate in a periodic slab's cell. A learned potential proposed the poses, r²SCAN+rVV10 relaxed the best, and the other functionals took its lowest structure, which they relaxed again on metals and left as it was elsewhere, so another form may be lower in them. Each value is for the lowest structure found in which the adsorbate stays whole, counted from the clean slab and the free adsorbate, and is negative for binding. A member that reacted in every start, or in effect in its lowest structure, is missing. Reactions weren't searched for and no barrier was calculated, so a member with no remark on a lower product may be only metastable too. Members can also differ in their cell, as each one's coverage shows, and unlike surfaces in their slab's thickness and in how fully they're ended. The methods beyond DFT are single points on r²SCAN+rVV10's structures. The RPA takes the whole slab and PBEsol's orbitals, and rSE adds renormalised single excitations. A CCSD(T)-corrected value is RPA+rSE's on the slab, or failing that r²SCAN+rVV10's, plus CCSD(T)'s difference from it on a capped cluster."], "members": [{"member": "SiMe3Cl", "note": "0.9 per nm²; hydrogen-bonded; counted from a metastable form of the clean slab; the search also met a lower product of a reaction, at -1.61 eV in r²SCAN+rVV10; in r²SCAN+rVV10 its class is unchecked against measurements; in RPA+rSE its class is unchecked against measurements", "RPA+rSE": -0.65, "RPA": -0.45, "r²SCAN+rVV10": -0.71, "rev-vdW-DF2": -0.62, "RPBE-D3": -0.68, "HSE06-D3": -0.84, "ωB97M-V": -0.77}, {"member": "SiCl4", "note": "0.9 per nm²; Si bonded to the surface's O at 1.73 Å, hydrogen-bonded, with 1 O–H bond of the slab opened, reaching below the outermost atoms; counted from a metastable form of the clean slab; in r²SCAN+rVV10 its class is unchecked against measurements; in RPA+rSE its class is unchecked against measurements", "RPA+rSE": -0.77, "RPA": -0.56, "r²SCAN+rVV10": -0.85, "rev-vdW-DF2": -0.63, "RPBE-D3": -0.49, "HSE06-D3": -0.99, "ωB97M-V": -0.95}], "agreement": {"margin": 0.05, "all methods": {"on_each_member's_sign": {"agree": 2, "disagree": 0}, "on_each_pair's_order": {"agree": 0, "disagree": 1}}, "RPA against RPA+rSE": {"on_each_member's_sign": {"agree": 2, "disagree": 0}, "on_each_pair's_order": {"agree": 1, "disagree": 0}, "mean_difference": 0.205, "mean_absolute_difference_as_percent_of_the_mean_size": 28.9, "mean_absolute_difference_in_changes_between_members_as_percent_of_their_mean_size": 8.3}, "r²SCAN+rVV10 against RPA+rSE": {"on_each_member's_sign": {"agree": 2, "disagree": 0}, "on_each_pair's_order": {"agree": 1, "disagree": 0}, "mean_difference": -0.07, "mean_absolute_difference_as_percent_of_the_mean_size": 9.9, "mean_absolute_difference_in_changes_between_members_as_percent_of_their_mean_size": 16.7}, "rev-vdW-DF2 against RPA+rSE": {"on_each_member's_sign": {"agree": 2, "disagree": 0}, "on_each_pair's_order": {"agree": 0, "disagree": 0, "too_close_to_tell": 1}, "mean_difference": 0.085, "mean_absolute_difference_as_percent_of_the_mean_size": 12.0, "mean_absolute_difference_in_changes_between_members_as_percent_of_their_mean_size": 91.7}, "RPBE-D3 against RPA+rSE": {"on_each_member's_sign": {"agree": 2, "disagree": 0}, "on_each_pair's_order": {"agree": 0, "disagree": 1}, "mean_difference": 0.125, "mean_absolute_difference_as_percent_of_the_mean_size": 21.8, "mean_absolute_difference_in_changes_between_members_as_percent_of_their_mean_size": 258.3}, "HSE06-D3 against RPA+rSE": {"on_each_member's_sign": {"agree": 2, "disagree": 0}, "on_each_pair's_order": {"agree": 1, "disagree": 0}, "mean_difference": -0.205, "mean_absolute_difference_as_percent_of_the_mean_size": 28.9, "mean_absolute_difference_in_changes_between_members_as_percent_of_their_mean_size": 25.0}, "ωB97M-V against RPA+rSE": {"on_each_member's_sign": {"agree": 2, "disagree": 0}, "on_each_pair's_order": {"agree": 1, "disagree": 0}, "mean_difference": -0.15, "mean_absolute_difference_as_percent_of_the_mean_size": 21.1, "mean_absolute_difference_in_changes_between_members_as_percent_of_their_mean_size": 50.0}}}]}